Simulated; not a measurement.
{"formula": "CoTa2Se5", "space_group": "Cmcm", "property": "Bader charges", "method": {"name": "r²SCAN+rVV10, with Bader's analysis of the density", "program": "our DFT code", "known_error": "In our tests on over 100 crystals, our DFT code's and VASP's mean charges of an element differed by 0.01 e in the median, and by about 0.3 e at most, in perchlorates, where our DFT code's match a calculation with all the electrons."}, "notes": ["Sites are numbered by element in the order of the structure's list, and are given only where an element's atoms differ by 0.05 e or more.", "A Bader charge is not an oxidation state: in a salt it's usually smaller, and in an alloy it also counts how the atoms share the space.", "Our own script averages the atoms' charges, and gives any maximum of the density on a bond between two like atoms of a non-metal or metalloid to those atoms.", "Electrons between the atoms, as in an electride, count as an atom's unless the density has a maximum there.", "The values leave out spin–orbit coupling.", "The remaining notes are on the crystal's structure and ground state.", "Without a U, r²SCAN+rVV10 can turn an insulating sulfide or selenide with moments into a metal, as r²SCAN did GaV₄S₈ in our tests, though most such metals had no gap in HSE06 either.", "r²SCAN+rVV10 can give a metal moments that are too large, or that the real one lacks, and can choose the wrong order."], "caution": "The crystal's structure or ground state is in some doubt; see the notes after the results.", "structure": {"cell": {"a": 3.446, "b": 13.044, "c": 15.673}, "sites": [["Co", "4c", 0, 0.2004, 0.25], ["Ta", "8f", 0, 0.2791, 0.6117], ["Se", "4c", 0, 0.8271, 0.25], ["Se", "8f", 0, 0.0804, 0.1386], ["Se", "8f", 0, 0.3517, 0.0483]], "relaxed_in": "r²SCAN+rVV10", "starting_structure": "a guess, made by putting other elements into another crystal's structure, and relaxing or resizing it with learned potentials"}, "values": {"mean_charges_e": {"Co": 0.17, "Ta": 1.77, "Se": -0.74}, "charges_of_unlike_sites_e": {"Se1": -0.69, "Se2": -0.68, "Se3": -0.83}, "mean_basin_volumes_Å3": {"Co": 12.2, "Ta": 13.1, "Se": 27.6}}, "ground_state": {"method": "r²SCAN+rVV10", "program": "our DFT code", "energy_above_hull_meV_per_atom": 0, "magnetic_order": "ferromagnetic", "kind_of_order_is_decided_in_this_method": false}, "notes_on_the_results": {"notes": ["The remaining notes are on the crystal's structure and ground state.", "The magnetic order is undecided, since the lowest states are too close to rank with confidence."]}, "run_times": {"this_property": ["Our DFT code, r²SCAN+rVV10 single point with Bader charges (16 atoms, 324 k-points, spin-polarised): 1.7 min on 16 vCPUs (AMD EPYC)."]}}